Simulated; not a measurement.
{"what": "One Ar atom of 50 eV hits a free monolayer of h-BN, along the normal, as an ion from a plasma would", "aimed_at": "point 2 of an evenly scattered sequence", "series": "Other records change one of the energy, the projectile, the angle, the aim and the surface.", "method": "Born–Oppenheimer dynamics on r²SCAN forces from plane-wave PAW DFT in VASP, at a cutoff of 400 eV, with the PAW files B_GW, N_GW_new and Ar_GW, the Γ point, Gaussian smearing of 0.08 eV and no dipole correction. Our script moved the atoms by velocity Verlet, with a varying time step. The slab was relaxed in r²SCAN, to forces of 0.01 eV/Å, and starts at rest, with no thermal or zero-point motion. The Ar arrives as a neutral atom with 50 eV far from the surface, and stands for an ion that has been neutralised on its way in. Atoms over 8.1 Å to the side of the first contact have a weak friction, which takes up what would have spread sideways, unless the projectile has touched them or they're off their sites. Spin-polarised states are tried as atoms come loose. They're also tried every 70 steps while a bond is broken. Up to 32 more trials come every four steps while a recoil of B, C, N, O, S, Se, Mo or W that has been torn from its bonds has no moment, or has come back with a high spin (when a lower one is tried), and up to 20 of them every ten steps while a bond is broken and there's no spin. A torn recoil counts as loose. If a trial's state is lower, and the atom or group that gains the moment is loose, that gets the difference back as motion, having been pulled back by too high a state. Otherwise the difference is lost. Whatever comes clear of the slab is taken out of the cell, and its energy is corrected for the rest of its way by calculating it and the slab apart. The run ends 60 fs after the last atom had 1 eV or was on its way out, or at a limit of time or steps. It goes on for up to 510 fs after the hardest collision while a halogen, or a projectile heavier than He, is driven in and most of the energy is potential, since it may then rebound. If a bond has changed, or the slab has gained or lost an atom, it's then relaxed with its back held, which is a sudden quench.", "surface": "The sheet has the bulk crystal's lattice, and hangs free. The cell is B₇₅N₇₅, over 406 Å², and 0.0 Å thick.", "known_errors": "This is one trajectory, and no yield or mean. The first collision changes smoothly with the aim and the energy, but what leaves and what damage stays can change wholly with a shift of a few tenths of an Å, as a real surface's vibrations would bring. The surface is undamaged, where one under a plasma is soon disordered. The electrons stay in their ground state, so an ion's neutralisation energy and any heating of the electrons are left out. Along the part of its path that lies no more than 1 Å outside the slab, Lindhard and Scharff's formula puts the projectile's loss to them at 0.9 eV (2% of its energy), which is only a rough guide for so slow an atom, and ignores the slab's gap, which should lessen it. The usual cells' sizes and frictions were tested with the learned potential NEP89 and a ZBL repulsion, on 780 impacts of Ar at 25 to 75 eV on 13 surfaces, against cells of about 800 to 1,500 atoms, which for the amorphous ones were wider but no deeper. The projectile's fate was the same in 97%, and the energy that it kept differed by a mean 0.4% of the impact's. Where either cell lost an atom off its top, both lost as many in about 70%. The counts of broken bonds differed by 28% of their mean. The sheet has no substrate, which would stiffen it, and could catch or send back what passes through. This sort of impact hasn't been checked against measurements.", "depths": "Depths count down from the host's top, which is the highest atom of its own elements in the slab at rest, outside any loose molecule, and are negative above that. Bonds are judged by distance.", "first_atoms_near_the_line_of_flight_in_r²SCAN": [{"atom": "N", "depth_Å": 0.0, "off_the_line_by_Å": 0.08, "bonded_to": "3 B", "its_shortest_bond_Å": 1.44, "Bader_charge_e": -2.22}, {"atom": "B", "depth_Å": 0.0, "off_the_line_by_Å": 1.38, "bonded_to": "3 N", "its_shortest_bond_Å": 1.44, "Bader_charge_e": 2.22}, {"atom": "B", "depth_Å": 0.0, "off_the_line_by_Å": 1.43, "bonded_to": "3 N", "its_shortest_bond_Å": 1.44, "Bader_charge_e": 2.21}, {"atom": "B", "depth_Å": 0.0, "off_the_line_by_Å": 1.53, "bonded_to": "3 N", "its_shortest_bond_Å": 1.44, "Bader_charge_e": 2.22}], "outcome_in_r²SCAN": "The Ar goes right through the slab, and keeps 7.37 eV (14.7% of its energy). Knocked out through the back: N. Once relaxed, the slab's remaining atoms are within 0.4 Å of their places, and no bond between them is broken or new.", "the_trajectory_in_r²SCAN": {"fs": 204, "steps": 121, "its_closest_approaches_Å": {"B": 1.68, "N": 1.47}, "falls_to_a_lower_electronic_state": ["0.18 eV at 29 fs, of which 0.18 went back into motion"], "what_came_clear": [{"what": "N", "through": "the back", "clear_after_fs": 41, "from_depths_Å": [0.0], "kinetic_energy_far_away_eV": 16.5, "degrees_from_the_normal": 6, "cost_of_the_rest_of_its_way_when_taken_out_eV": 0.06}, {"what": "Ar", "through": "the back", "clear_after_fs": 144, "kinetic_energy_far_away_eV": 7.37, "degrees_from_the_normal": 4, "turned_by_degrees": 4, "cost_of_the_rest_of_its_way_when_taken_out_eV": 0.01}], "greatest_kinetic_energy_of_one_of_the_slab's_atoms_eV": {"B": {"in_the_trajectory": 2.23, "from_a_head-on_collision_of_two_free_atoms": 33.52}, "N": {"in_the_trajectory": 23.24, "from_a_head-on_collision_of_two_free_atoms": 38.44}}, "where_the_energy_is_at_the_end_eV": {"the_motion_of_all_that_left": 23.87, "the_motion_of_all_that_stayed": 6.83, "potential_energy": 17.73, "taken_up_by_friction": 1.07, "lost_in_changes_of_electronic_state": 0.51, "lost_by_the_total's_error": -0.02}, "some_steps": {"columns": ["fs", "the projectile's depth, Å", "its kinetic energy, eV", "its nearest atom, Å", "the slab's kinetic energy, eV", "the potential energy, eV"], "rows": [[0.8, -3.37, 50.02, "N 3.37", 0.0, -0.02], [5.0, -2.72, 49.73, "N 2.72", 0.0, 0.26], [9.2, -2.08, 47.19, "N 2.10", 0.06, 2.71], [13.5, -1.47, 35.02, "N 1.59", 2.05, 12.91], [15.3, -1.24, 26.9, "N 1.49", 5.65, 17.49], [20.1, -0.79, 12.17, "N 1.65", 20.71, 17.06], [31.3, -0.17, 4.02, "B 1.81", 24.81, 21.13], [46.4, 0.45, 3.38, "B 2.28", 5.92, 24.13], [77.9, 1.79, 4.41, "B 2.26", 4.04, 24.98], [105.0, 3.11, 5.65, "B 2.41", 4.86, 22.89], [117.0, 3.77, 6.64, "B 2.83", 4.64, 22.12], [139.2, 5.07, 7.38, "B 3.73", 6.34, 19.01], [179.7, null, null, null, 7.82, 17.11]]}}, "the_hardest_collision": {"about": "The step with the greatest force on the projectile, before anything had left. Its potential energy counts from the slab at rest and the projectile far away, and is a single point in each method on r²SCAN's structures.", "fs": 15.3, "depth_Å": -1.24, "nearest_atom": "N", "distance_Å": 1.49, "r²SCAN_force_eV_per_Å": 38.4, "the_projectile's_kinetic_energy_eV": 26.9, "potential_energy_eV": {"r²SCAN": 17.49, "r²SCAN+rVV10": 17.33, "PBEsol": 16.49, "RPBE": 17.61}, "the_methods'_spread": "1.12 eV, which is 2% of the impact's energy"}, "afterwards": {"about": "The slab was relaxed in r²SCAN to forces of 0.05 eV/Å, which can leave a few tenths of an eV of strain. The lasting energy is that of this slab, and of each atom or group that was taken out, relaxed and at rest, over the untouched slab's and the free projectile's. The other methods' are single points on r²SCAN's structures. One k-point couples the damage to its periodic images, so each method's value includes +0.00 eV, by which a shifted 2×2 mesh changes r²SCAN's on the same structures. Places are given less the layer's own drift and ripples.", "lasting_energy_eV (negative is downhill)": {"r²SCAN": 12.69, "r²SCAN+rVV10": 12.75, "PBEsol": 13.12, "RPBE": 11.93}, "methods_on_its_sign": "they agree", "starting_places_with_no_like_atom_within_1_Å": "1 N", "net_moment_before_and_after_μB": [0.0, 1.0]}, "starting_structure": {"about": "36 atoms at and beneath the first contact, relaxed in r²SCAN. All places are in Cartesian Å, with x and y from the aim, and z from the host's top. The line of flight crosses x = y = 0 at z = 2.00.", "cell": [[18.754, -10.828, 0.0], [0.0, 21.655, 0.0], [0.0, 0.0, 14.0]], "r²SCAN_gap_on_these_k-points_eV": 5.44, "atoms": ["N -0.06 0.06 0.00", "B -0.06 -1.38 0.00", "B 1.19 0.78 0.00", "B -1.31 0.78 0.00", "N 1.19 -2.10 0.00", "N 2.44 0.06 0.00", "N -1.31 -2.10 0.00", "N 1.19 2.23 0.00", "N -2.56 0.06 0.00", "N -1.31 2.23 0.00", "B 2.44 -1.38 0.00", "B -2.56 -1.38 0.00", "B -0.06 2.95 0.00", "B 1.19 -3.55 0.00", "B 3.69 0.78 0.00", "B -1.31 -3.55 0.00", "B 2.44 2.95 0.00", "B -3.81 0.78 0.00", "B -2.56 2.95 0.00", "N 3.69 -2.10 0.00", "N -0.06 -4.27 0.00", "N 3.69 2.23 0.00", "N -3.81 -2.10 0.00", "N -0.06 4.39 0.00", "N -3.81 2.23 0.00", "N 2.44 -4.27 0.00", "N 4.94 0.06 0.00", "N -2.56 -4.27 0.00", "N 2.44 4.39 0.00", "N -5.06 0.06 0.00", "N -2.56 4.39 0.00", "B 3.69 -3.55 0.00", "B 4.94 -1.38 0.00", "B -3.81 -3.55 0.00", "B -5.06 -1.38 0.00", "B 1.19 5.11 0.00"]}, "run_times": ["r²SCAN relaxation in VASP (150 atoms): 1,069 s on 32 vCPUs (AMD EPYC).", "single points of a free atom or molecule in VASP, in several spin states (r²SCAN), 2 runs (1 atoms): 32 to 36 s each on 16 vCPUs (AMD EPYC).", "a leg of a r²SCAN trajectory in VASP, 5 runs (151 atoms): 2,307 to 7,607 s each on 32 vCPUs (AMD EPYC).", "r²SCAN relaxation in VASP, after an impact (149 atoms): 4,466 s on 32 vCPUs (AMD EPYC).", "single points in VASP (r²SCAN, r²SCAN+rVV10, PBEsol, RPBE), 3 runs (149 to 151 atoms): 364 to 594 s each on 32 vCPUs (AMD EPYC, Intel Xeon).", "single points of a free atom or molecule in VASP, in several spin states (r²SCAN, r²SCAN+rVV10, PBEsol, RPBE), 2 runs (1 atoms): 54 to 65 s each on 16 vCPUs (AMD EPYC).", "single point in VASP (r²SCAN), 2 runs (149 to 150 atoms): 691 to 1,082 s each on 32 vCPUs (AMD EPYC, Intel Xeon).", "r²SCAN single point in VASP, with Bader's charges by critic2 (150 atoms): 297 s on 32 vCPUs (Intel Xeon)."]}